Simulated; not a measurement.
{"series": "Reactions with Si2Cl6 in the gas: silylation, by its Si–SiCl3, at a precursor's F", "what_changes": "the precursor, which may be a fragment of one or the product of its earlier exchanges, and may never have been made", "about": "These values are gathered from the members' own records, and the series may have further members that aren't given here. A pair of members is compared in the methods that have both. The methods disagree on it if two put it in opposite orders, each by more than any stated margin, and it's otherwise too close to tell if one is within that margin. Signs are counted likewise. A percentage is null where the mean size is within the margin. Agreement between methods doesn't show that they're right.", "quantities": [{"quantity": "the reaction's enthalpy at 298 K, in kJ/mol", "methods_and_checks": ["Single points in def2-TZVPD in PySCF, on ωB97X-D3(BJ) structures (or in a few cases ωB97X-V's) that the learned potential OrbMol-v2 proposed, with harmonic thermal terms. Each is one reaction of free molecules in the gas, which was listed by rule, and the pair may react faster in another way. Against measurements on small molecules, ωB97M-V missed three of our five marks. Its reaction enthalpies are off by 7 kJ/mol on average (8%) in 27 cases with no transition metal, which passed, and by 20 (24%) in 14 with one, which missed. Its 16 rates of abstraction are off threefold on average, which passed. Its 12 other rates are off twentyfold, and their changes between like cases by 106%, which missed. The worst are its only two of transition metals: Ti(NMe2)4 with NH3 is ten million times too slow, for no known reason, and Fe(CO)4 with H2, which changes spin, 20,000 times too fast. Its 20 activation energies are off by 7 kJ/mol (42%), which missed. In that order CCSD(T), which lacks that Ti case, is off by 6%, 16%, elevenfold, eightfold and 21%. Four more cases have no calculated rate. Nearly all the rates are of silanes and germanes, and none is of Mo, W, Ru, Rh or Ir, nor of an exchange between centres, a silylation, an addition to an oxo or a transfer of O."], "members": [{"member": "AlF3 + Si2Cl6 → Al(SiCl3)F2 + SiCl3F", "ωB97M-V": 26.1, "PW6B95-D3(BJ)": 27.3, "PBE0-D3(BJ)": 29.8, "r²SCAN-D4": 28.3}, {"member": "GaF3 + Si2Cl6 → Ga(SiCl3)F2 + SiCl3F", "ωB97M-V": -100.7, "PW6B95-D3(BJ)": -95.7, "PBE0-D3(BJ)": -88.9, "r²SCAN-D4": -97.4}, {"member": "HfF4 + Si2Cl6 → Hf(SiCl3)F3 + SiCl3F", "note": "Its own record has doubts.", "ωB97M-V": 68.7, "PW6B95-D3(BJ)": 69.8, "PBE0-D3(BJ)": 80.8, "r²SCAN-D4": 74.8}, {"member": "InF3 + Si2Cl6 → In(SiCl3)F2 + SiCl3F", "ωB97M-V": -148.4, "PW6B95-D3(BJ)": -145.6, "PBE0-D3(BJ)": -138.2, "r²SCAN-D4": -145.1}, {"member": "MoF5 + Si2Cl6 → Mo(SiCl3)F4 + SiCl3F", "ωB97M-V": -72.6, "PW6B95-D3(BJ)": -68.0, "PBE0-D3(BJ)": -56.9, "r²SCAN-D4": -57.7}, {"member": "MoF6 + Si2Cl6 → Mo(SiCl3)F5 + SiCl3F", "ωB97M-V": -67.7, "PW6B95-D3(BJ)": -60.7, "PBE0-D3(BJ)": -42.3, "r²SCAN-D4": -28.7}, {"member": "MoO2F2 + Si2Cl6 → MoO2(SiCl3)F + SiCl3F", "note": "Its own record has doubts.", "ωB97M-V": -30.6, "PW6B95-D3(BJ)": -26.2, "PBE0-D3(BJ)": -17.7, "r²SCAN-D4": -13.7}, {"member": "MoOF4 + Si2Cl6 → MoO(SiCl3)F3 + SiCl3F", "ωB97M-V": -54.3, "PW6B95-D3(BJ)": -47.9, "PBE0-D3(BJ)": -36.1, "r²SCAN-D4": -29.3}, {"member": "NbF5 + Si2Cl6 → Nb(SiCl3)F4 + SiCl3F", "ωB97M-V": 12.3, "PW6B95-D3(BJ)": 13.8, "PBE0-D3(BJ)": 23.5, "r²SCAN-D4": 23.6}, {"member": "ReF6 + Si2Cl6 → Re(SiCl3)F5 + SiCl3F", "note": "Its own record has doubts.", "ωB97M-V": -89.4, "PW6B95-D3(BJ)": -80.0, "PBE0-D3(BJ)": -62.9, "r²SCAN-D4": -60.6}, {"member": "RuF5 + Si2Cl6 → Ru(SiCl3)F4 + SiCl3F (RuF5 as a quartet) (Ru(SiCl3)F4 as a quartet)", "note": "Its own record has doubts.", "ωB97M-V": -309.8, "PW6B95-D3(BJ)": -292.7, "PBE0-D3(BJ)": -274.3, "r²SCAN-D4": -262.6}, {"member": "RuOF4 + Si2Cl6 → RuO(SiCl3)F3 + SiCl3F", "note": "Its own record has doubts.", "ωB97M-V": -245.4, "PW6B95-D3(BJ)": -232.8, "PBE0-D3(BJ)": -216.7, "r²SCAN-D4": -208.2}, {"member": "SiF4 + Si2Cl6 → SiCl3SiF3 + SiCl3F", "ωB97M-V": 20.9, "PW6B95-D3(BJ)": 23.8, "PBE0-D3(BJ)": 25.6, "r²SCAN-D4": 22.0}, {"member": "TaF5 + Si2Cl6 → Ta(SiCl3)F4 + SiCl3F", "ωB97M-V": 31.4, "PW6B95-D3(BJ)": 32.8, "PBE0-D3(BJ)": 40.7, "r²SCAN-D4": 39.0}, {"member": "TiF4 + Si2Cl6 → Ti(SiCl3)F3 + SiCl3F", "note": "Its own record has doubts.", "ωB97M-V": 44.5, "PW6B95-D3(BJ)": 48.3, "PBE0-D3(BJ)": 58.0, "r²SCAN-D4": 58.2}, {"member": "WF6 + Si2Cl6 → W(SiCl3)F5 + SiCl3F", "ωB97M-V": 19.0, "PW6B95-D3(BJ)": 22.7, "PBE0-D3(BJ)": 34.9, "r²SCAN-D4": 36.7}, {"member": "WOF4 + Si2Cl6 → WO(SiCl3)F3 + SiCl3F", "ωB97M-V": -17.3, "PW6B95-D3(BJ)": -12.4, "PBE0-D3(BJ)": -3.6, "r²SCAN-D4": -2.1}, {"member": "ZrF4 + Si2Cl6 → Zr(SiCl3)F3 + SiCl3F", "note": "Its own record has doubts.", "ωB97M-V": 69.2, "PW6B95-D3(BJ)": 69.4, "PBE0-D3(BJ)": 80.3, "r²SCAN-D4": 74.3}], "agreement": {"margin": 4.0, "all methods": {"on_each_member's_sign": {"agree": 17, "disagree": 0, "too_close_to_tell": 1}, "on_each_pair's_order": {"agree": 145, "disagree": 1, "too_close_to_tell": 7}}, "PW6B95-D3(BJ) against ωB97M-V": {"on_each_member's_sign": {"agree": 18, "disagree": 0}, "on_each_pair's_order": {"agree": 150, "disagree": 0, "too_close_to_tell": 3}, "mean_difference": 5.0, "mean_absolute_difference_as_percent_of_the_mean_size": 6.3, "mean_absolute_difference_in_changes_between_members_as_percent_of_their_mean_size": 4.0}, "PBE0-D3(BJ) against ωB97M-V": {"on_each_member's_sign": {"agree": 17, "disagree": 0, "too_close_to_tell": 1}, "on_each_pair's_order": {"agree": 149, "disagree": 1, "too_close_to_tell": 3}, "mean_difference": 15.6, "mean_absolute_difference_as_percent_of_the_mean_size": 19.6, "mean_absolute_difference_in_changes_between_members_as_percent_of_their_mean_size": 8.1}, "r²SCAN-D4 against ωB97M-V": {"on_each_member's_sign": {"agree": 17, "disagree": 0, "too_close_to_tell": 1}, "on_each_pair's_order": {"agree": 146, "disagree": 1, "too_close_to_tell": 6}, "mean_difference": 16.4, "mean_absolute_difference_as_percent_of_the_mean_size": 20.7, "mean_absolute_difference_in_changes_between_members_as_percent_of_their_mean_size": 13.6}}}, {"quantity": "the enthalpy of the fastest path's highest saddle over the free reactants at 298 K, in kJ/mol", "methods_and_checks": ["Single points in def2-TZVPD in PySCF, on ωB97X-D3(BJ) structures (or in a few cases ωB97X-V's) that the learned potential OrbMol-v2 proposed, with harmonic thermal terms. Each is one reaction of free molecules in the gas, which was listed by rule, and the pair may react faster in another way. Against measurements on small molecules, ωB97M-V missed three of our five marks. Its reaction enthalpies are off by 7 kJ/mol on average (8%) in 27 cases with no transition metal, which passed, and by 20 (24%) in 14 with one, which missed. Its 16 rates of abstraction are off threefold on average, which passed. Its 12 other rates are off twentyfold, and their changes between like cases by 106%, which missed. The worst are its only two of transition metals: Ti(NMe2)4 with NH3 is ten million times too slow, for no known reason, and Fe(CO)4 with H2, which changes spin, 20,000 times too fast. Its 20 activation energies are off by 7 kJ/mol (42%), which missed. In that order CCSD(T), which lacks that Ti case, is off by 6%, 16%, elevenfold, eightfold and 21%. Four more cases have no calculated rate. Nearly all the rates are of silanes and germanes, and none is of Mo, W, Ru, Rh or Ir, nor of an exchange between centres, a silylation, an addition to an oxo or a transfer of O."], "members": [{"member": "InF3 + Si2Cl6 → In(SiCl3)F2 + SiCl3F", "ωB97M-V": 3.2, "PW6B95-D3(BJ)": 7.2, "PBE0-D3(BJ)": 15.9, "r²SCAN-D4": 11.3}, {"member": "MoO2F2 + Si2Cl6 → MoO2(SiCl3)F + SiCl3F", "note": "Its own record has doubts.", "ωB97M-V": 187.5, "PW6B95-D3(BJ)": 167.5, "PBE0-D3(BJ)": 187.6, "r²SCAN-D4": 186.8}, {"member": "MoOF4 + Si2Cl6 → MoO(SiCl3)F3 + SiCl3F", "ωB97M-V": 145.7, "PW6B95-D3(BJ)": 128.7, "PBE0-D3(BJ)": 146.4, "r²SCAN-D4": 141.0}, {"member": "NbF5 + Si2Cl6 → Nb(SiCl3)F4 + SiCl3F", "ωB97M-V": 118.0, "PW6B95-D3(BJ)": 107.8, "PBE0-D3(BJ)": 123.5, "r²SCAN-D4": 116.9}, {"member": "ReF6 + Si2Cl6 → Re(SiCl3)F5 + SiCl3F", "note": "Its own record has doubts.", "ωB97M-V": 228.9, "PW6B95-D3(BJ)": 206.6, "PBE0-D3(BJ)": 231.8, "r²SCAN-D4": 218.9}, {"member": "SiF4 + Si2Cl6 → SiCl3SiF3 + SiCl3F", "ωB97M-V": 288.1, "PW6B95-D3(BJ)": 282.8, "PBE0-D3(BJ)": 293.6, "r²SCAN-D4": 288.4}, {"member": "TaF5 + Si2Cl6 → Ta(SiCl3)F4 + SiCl3F", "ωB97M-V": 115.6, "PW6B95-D3(BJ)": 106.8, "PBE0-D3(BJ)": 123.2, "r²SCAN-D4": 117.8}, {"member": "WF6 + Si2Cl6 → W(SiCl3)F5 + SiCl3F", "ωB97M-V": 252.0, "PW6B95-D3(BJ)": 231.6, "PBE0-D3(BJ)": 247.4, "r²SCAN-D4": 238.5}, {"member": "WOF4 + Si2Cl6 → WO(SiCl3)F3 + SiCl3F", "ωB97M-V": 158.0, "PW6B95-D3(BJ)": 144.1, "PBE0-D3(BJ)": 161.6, "r²SCAN-D4": 156.6}], "agreement": {"margin": 4.0, "all methods": {"on_each_member's_sign": {"agree": 8, "disagree": 0, "too_close_to_tell": 1}, "on_each_pair's_order": {"agree": 35, "disagree": 0, "too_close_to_tell": 1}}, "PW6B95-D3(BJ) against ωB97M-V": {"on_each_member's_sign": {"agree": 8, "disagree": 0, "too_close_to_tell": 1}, "on_each_pair's_order": {"agree": 35, "disagree": 0, "too_close_to_tell": 1}, "mean_difference": -12.7, "mean_absolute_difference_as_percent_of_the_mean_size": 8.1, "mean_absolute_difference_in_changes_between_members_as_percent_of_their_mean_size": 9.9}, "PBE0-D3(BJ) against ωB97M-V": {"on_each_member's_sign": {"agree": 8, "disagree": 0, "too_close_to_tell": 1}, "on_each_pair's_order": {"agree": 35, "disagree": 0, "too_close_to_tell": 1}, "mean_difference": 3.78, "mean_absolute_difference_as_percent_of_the_mean_size": 2.9, "mean_absolute_difference_in_changes_between_members_as_percent_of_their_mean_size": 5.7}, "r²SCAN-D4 against ωB97M-V": {"on_each_member's_sign": {"agree": 8, "disagree": 0, "too_close_to_tell": 1}, "on_each_pair's_order": {"agree": 35, "disagree": 0, "too_close_to_tell": 1}, "mean_difference": -2.31, "mean_absolute_difference_as_percent_of_the_mean_size": 2.8, "mean_absolute_difference_in_changes_between_members_as_percent_of_their_mean_size": 7.4}}}]}